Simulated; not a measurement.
{"property": "cleavage with guests", "host": "Ru", "host_structure": "hcp", "plane": "(0 0 0 1)", "guest": "O between sites", "coverage": "3.95 per nm², which is 1 in 4 of the plane's own cells", "series": ["The cleavage of hcp Ru on (0 0 0 1), with guests between sites, 1 in 4 cells", "The cleavage of hcp Ru on (0 0 0 1), with O between sites"], "definition": "The guests lie in an ordered sheet at the cut. The work of separation is the energy to part the crystal at a cut, per unit area, and so is the sum of the two new faces' energies. The rigid one moves the two sides apart with no atom relaxed, and the traction is its slope with the opening. The relaxed work's change for each guest is the guest's energy on the new face less that in the crystal, which is the segregation energy in Rice and Wang's theory of embrittlement. A negative one weakens the crystal. The number of guests is fixed, as in a fast fracture, and every cell is neutral. The relaxed work takes them from their lowest form in the crystal to their lowest on a face, and the rigid one parts the crystal as it has relaxed around them. The rigid values are those of one cut. The cut one layer further along, or one that leaves the guests on the other half, can be weaker. Other defects of the same atoms in the crystal, such as a guest on a host atom's site, with that atom pushed out, weren't searched, and may be lower. The z axis is the plane's normal, so a slab's upper face is (0 0 0 1).", "method": "r²SCAN in VASP 6.6.1 (a patched build), on 32 sites that are 17.0 Å thick, in a cell of 5.41 × 5.41 Å at 60°, with about 12.5 Å of vacuum once they're apart. The learned potential PET-MAD ranked the plane's cuts, of which r²SCAN's lowest was taken, and searched the clean faces for a reconstruction in this cell. It then relaxed the guest from a grid over the faces and from just under them, and from the crystal's empty spheres near the cut, in 138 relaxations. r²SCAN relaxed the lowest forms, and every value and structure here is DFT's. In the crystal the plane's lattice and the cell's lean were held, and its height relaxed on the coarser mesh, so the traction at no opening isn't quite zero. The guest was given no moment of its own in its relaxations. In the guest's relaxations, the host's own atoms were given moments only on a face whose clean form has some. Proposed forms in which a layer peels off, or a whole dense plane of a clean face slides onto other sites, were left out, since in a metastable crystal they begin another phase. The slab's middle, with 8 of its atoms, was held as in the crystal. The rest was relaxed on 25 k-points, and the energy is on 75 k-points, with Methfessel–Paxton smearing of 0.16 eV and, where its faces differ, a dipole correction. A relaxation had that only if the slab has a gap and its two vacuum levels differ by over 1 eV. The closed cell has the same points in the plane, and its cut was opened by lengthening its third vector, with fewer points along that as it opens, which can move the curve's tail by up to 3% of the work. All values are from plane waves to 600 eV and the PAW datasets Ru_sv_GW and O_GW_new. Stresses were corrected for the basis's Pulay stress. Moments, parallel on each face, were tried on any d elements among the atoms that lose bonds. A magnetic state is given if it's over 4 meV lower, so where moments are just setting in, a traction can be too high by a few per cent of the peak. PBEsol, RPBE and r²SCAN+rVV10 repeated the key energies, and the traction at r²SCAN's peak, as single points on its structures, strained to their own lattices, but for r²SCAN+rVV10, which is on r²SCAN's. The other functionals had the starting moments of r²SCAN's magnetic states, and tried no others. Bader's charges are from critic2. Neighbours are listed out to 3.22 Å, or to 1.22 times the nearest one's distance if that is more, and gaps are those on the k-mesh. There is no spin–orbit coupling, zero-point motion or temperature.", "known_errors": "Values of this sort haven't been checked against measurements. In a few tests, a finer k-mesh, a thicker slab or single points in a second code, our DFT code, moved a guest's change in the relaxed work by about 0.01 eV, or under 1% of its cell's work. A harder search of 9 random cases moved none by over 0.01 eV. Those forms are included, but a face, or a guest on a site, may have a lower one too. The changes in the rigid work and the traction depend far more on the guest's form, and on how it lies to the cut: with N in AlN, two equally low forms give the first as 0.0 and −1.0 eV. ", "change_in_the_relaxed_work_eV_per_guest": {"r2SCAN": -4.06, "PBEsol": -4.21, "RPBE": -4.02, "r2SCAN+rVV10": -4.08}, "agreement_on_that_change": "The methods agree on the sign. They span 0.19 eV, or 5% of their mean size.", "change_in_the_relaxed_work_percent": {"r2SCAN": -44.7, "PBEsol": -43.8, "RPBE": -51.0, "r2SCAN+rVV10": -39.5}, "change_in_the_rigid_work_eV_per_guest": {"r2SCAN": -2.71, "PBEsol": -2.8, "RPBE": -2.74, "r2SCAN+rVV10": -2.74}, "change_in_the_peak_traction_percent": {"r2SCAN": -12.5, "PBEsol": -11.0, "RPBE": -15.2, "r2SCAN+rVV10": -11.5}, "agreement_on_the_traction's_change": "The methods agree on the sign. They span 4.2 percentage points, or 33% of their mean size.", "relaxed_work_of_separation_J_per_m2": {"with_guests": {"r2SCAN": 3.17, "PBEsol": 3.44, "RPBE": 2.38, "r2SCAN+rVV10": 3.95}, "clean": {"r2SCAN": 5.74, "PBEsol": 6.12, "RPBE": 4.87, "r2SCAN+rVV10": 6.53}}, "peak_traction_GPa": {"with_guests": {"r2SCAN": 34.7, "PBEsol": 37.5, "RPBE": 29.6, "r2SCAN+rVV10": 37.2}, "clean": {"r2SCAN": 39.6, "PBEsol": 42.1, "RPBE": 34.9, "r2SCAN+rVV10": 42.0}}, "cut": {"bonds_broken_in_the_cell": "12 Ru–Ru of 2.64 Å", "outermost_atoms": "4 Ru on both faces", "gap_between_its_atomic_planes_ang": 2.13}, "perfect_crystal_r2SCAN": {"space_group": "P6_3/mmc (194)", "conventional_cell_to_which_the_indices_refer": {"a_ang": 2.704, "c_ang": 4.26, "gamma": 120.0}, "atoms": [{"element": "Ru", "neighbours_ang": "6 Ru at 2.641, 6 Ru at 2.704", "bader_charge_e": 0.0}]}, "guest_in_the_crystal_r2SCAN": {"distance_from_the_cut's_middle_ang": 0.29, "neighbours_ang": "1 Ru at 1.898, 3 Ru at 1.920, 1 Ru at 2.989, 6 Ru at 3.090, 3 Ru at 3.201", "bader_charge_e": -0.98, "expansion_along_the_normal_on_the_coarser_mesh_ang": 0.3, "that_on_the_finer_mesh_estimated_from_its_remaining_stress_ang": 0.35, "starts_on_the_coarser_mesh": [{"start": "one of the search's", "ended": "as the one given"}, {"start": "one of the search's", "energy_eV": 0.45, "distance_from_the_cut's_middle_ang": 0.0, "neighbours_ang": "6 Ru at 2.068"}, {"start": "a shake of the best", "energy_eV": 0.0}], "structure": {"cell_ang": [[5.408, 0.0, 0.0], [2.704, 4.684, 0.0], [0.0, 0.0, 17.344]], "atoms_ang": ["Ru -1.340 -0.782 1.088", "Ru -1.340 0.763 3.390", "Ru -1.340 -0.782 5.524", "Ru -1.340 0.786 7.631", "Ru -1.340 -0.782 9.729", "Ru -1.340 0.764 11.875", "Ru -1.340 -0.782 14.057", "Ru -1.340 0.805 16.235", "Ru -0.102 1.625 1.292", "Ru 0.026 3.129 3.390", "Ru 0.010 1.561 5.497", "Ru 0.007 3.118 7.631", "Ru 0.012 1.560 9.760", "Ru 0.025 3.128 11.875", "Ru -0.045 1.593 13.977", "Ru -0.010 3.108 16.235", "Ru 1.364 -0.914 1.292", "Ru 1.364 0.779 3.374", "Ru 1.364 -0.785 5.497", "Ru 1.364 0.779 7.620", "Ru 1.364 -0.783 9.760", "Ru 1.364 0.779 11.880", "Ru 1.364 -0.849 13.977", "Ru 1.364 0.779 15.831", "Ru 2.831 1.625 1.292", "Ru 2.703 3.129 3.390", "Ru 2.719 1.561 5.497", "Ru 2.722 3.118 7.631", "Ru 2.717 1.560 9.760", "Ru 2.703 3.128 11.875", "Ru 2.774 1.593 13.977", "Ru 2.739 3.108 16.235", "O 1.364 0.779 0.385"]}}, "guest_on_a_face_r2SCAN": {"face": "upper", "height_over_the_host's_outermost_atom_ang": 1.12, "neighbours_ang": "3 Ru at 2.002", "bader_charge_e": -0.92, "work_function_eV": {"upper_face": 5.23, "lower_face": 5.01}, "starts_on_the_coarser_mesh": [{"start": "one of the search's", "ended": "as the one given"}, {"start": "one of the search's", "energy_eV": 0.59, "face": "upper", "height_over_the_host's_outermost_atom_ang": 1.08, "neighbours_ang": "3 Ru at 2.003"}, {"start": "a shake of the best", "energy_eV": 0.0}], "structure": {"cell_ang": [[5.408, 0.0, 0.0], [2.704, 4.684, 0.0], [0.0, 0.0, 27.4]], "atoms_ang": ["Ru -1.348 -0.779 6.335", "Ru -1.349 0.779 8.380", "Ru -1.352 -0.782 10.517", "Ru -1.351 0.780 12.641", "Ru -1.351 -0.781 14.771", "Ru -1.347 0.778 16.895", "Ru -1.327 -0.767 19.055", "Ru -1.267 0.732 21.142", "Ru 0.001 1.557 6.335", "Ru 0.001 3.122 8.370", "Ru 0.001 1.562 10.517", "Ru 0.001 3.122 12.641", "Ru 0.001 1.561 14.771", "Ru 0.001 3.122 16.858", "Ru 0.001 1.533 19.055", "Ru 0.001 3.122 21.041", "Ru 1.350 -0.779 6.335", "Ru 1.351 0.779 8.380", "Ru 1.354 -0.782 10.517", "Ru 1.353 0.780 12.641", "Ru 1.353 -0.781 14.771", "Ru 1.349 0.778 16.895", "Ru 1.329 -0.767 19.055", "Ru 1.269 0.732 21.142", "Ru 2.705 1.561 6.337", "Ru 2.705 3.125 8.380", "Ru 2.705 1.561 10.504", "Ru 2.705 3.122 12.641", "Ru 2.705 1.561 14.771", "Ru 2.705 3.127 16.895", "Ru 2.705 1.561 18.983", "Ru 2.705 3.219 21.142", "O 2.705 1.561 22.265"]}}, "clean_slab_r2SCAN": {"work_function_eV": 4.99, "largest_move_from_the_crystal's_sites_ang": 0.09}, "rigid_opening_with_guests_r2SCAN": {"columns": ["opening_ang", "energy_J_per_m2", "traction_GPa"], "rows": ["0 | 0.0 | 0.34", "0.25 | 0.485 | 31.2", "0.41 | 1.019 | 34.7", "0.45 | 1.157 | 34.6", "0.65 | 1.816 | 31.0", "0.9 | 2.503 | 24.0", "1.4 | 3.38 | 12.3", "2.2 | 3.956 | 3.92", "apart | 4.205 | –"]}, "rigid_opening_clean_r2SCAN": {"columns": ["opening_ang", "energy_J_per_m2", "traction_GPa"], "rows": ["0 | 0.0 | 0.15", "0.25 | 0.514 | 33.9", "0.45 | 1.261 | 39.5", "0.5 | 1.456 | 39.6", "0.65 | 2.04 | 38.6", "0.9 | 2.95 | 34.0", "1.4 | 4.334 | 21.6", "2.2 | 5.421 | 7.57", "apart | 5.916 | –"]}, "run_times": ["r²SCAN relaxation of the crystal, in VASP (2 atoms): 491 s on 16 vCPUs (AMD EPYC).", "a search of cuts and their faces on the learned potential PET-MAD (8 atoms): 147 s on 16 vCPUs (AMD EPYC).", "r²SCAN relaxation of a slab, in VASP (8 atoms): 353 s on 16 vCPUs (AMD EPYC).", "r²SCAN trial of moments, in VASP (8 atoms): 485 s on 16 vCPUs (AMD EPYC).", "r²SCAN relaxation of a slab, from a shake, in VASP (8 atoms): 817 s on 16 vCPUs (AMD EPYC).", "a search of faces in a wider cell on the learned potential PET-MAD (32 atoms): 318 s on 16 vCPUs (AMD EPYC).", "r²SCAN relaxation of a slab, in VASP, 3 runs (32 to 33 atoms): 569 to 2,145 s each on 32 vCPUs (AMD EPYC, Intel Xeon).", "r²SCAN trial of moments, in VASP (32 atoms): 3,075 s on 32 vCPUs (AMD EPYC).", "r²SCAN relaxation of a slab, from a shake, in VASP, 2 runs (32 to 33 atoms): 5,646 to 7,187 s each on 32 vCPUs (AMD EPYC).", "a search of a guest's sites on the learned potential PET-MAD (32 atoms): 52 s on 16 vCPUs (Intel Xeon).", "r²SCAN single point of the closed cell, in VASP, 3 runs (32 to 33 atoms): 388 to 1,320 s each on 32 vCPUs (AMD EPYC, Intel Xeon).", "r²SCAN single point of a slab, in VASP, 4 runs (32 to 33 atoms): 1,122 to 4,438 s each on 32 vCPUs (AMD EPYC).", "r²SCAN single point of a partly opened cut, in VASP, 14 runs (32 to 33 atoms): 675 to 1,646 s each on 32 vCPUs (AMD EPYC, Intel Xeon).", "PBEsol relaxation of the crystal, in VASP (2 atoms): 73 s on 16 vCPUs (AMD EPYC).", "PBEsol single point of the closed cell, in VASP, 2 runs (32 to 33 atoms): 603 to 818 s each on 32 vCPUs (AMD EPYC).", "PBEsol single point of a slab, in VASP, 4 runs (32 to 33 atoms): 513 to 808 s each on 32 vCPUs (AMD EPYC).", "PBEsol single point of a partly opened cut, in VASP, 2 runs (32 to 33 atoms): 635 to 889 s each on 32 vCPUs (AMD EPYC).", "RPBE relaxation of the crystal, in VASP (2 atoms): 80 s on 16 vCPUs (AMD EPYC).", "RPBE single point of the closed cell, in VASP, 2 runs (32 to 33 atoms): 591 to 805 s each on 32 vCPUs (AMD EPYC).", "RPBE single point of a slab, in VASP, 4 runs (32 to 33 atoms): 513 to 779 s each on 32 vCPUs (AMD EPYC).", "RPBE single point of a partly opened cut, in VASP, 2 runs (32 to 33 atoms): 788 to 984 s each on 32 vCPUs (AMD EPYC).", "r²SCAN+rVV10 single point of the closed cell, in VASP, 2 runs (32 to 33 atoms): 766 to 838 s each on 32 vCPUs (AMD EPYC).", "r²SCAN+rVV10 single point of a slab, in VASP, 4 runs (32 to 33 atoms): 769 to 1,426 s each on 32 vCPUs (AMD EPYC).", "r²SCAN+rVV10 single point of a partly opened cut, in VASP, 2 runs (32 to 33 atoms): 1,064 to 1,291 s each on 32 vCPUs (Intel Xeon).", "a search of a guest's sites under the faces on the learned potential PET-MAD (32 atoms): 47 s on 16 vCPUs (AMD EPYC).", "a search of a guest's sites in the crystal on the learned potential PET-MAD (32 atoms): 89 s on 16 vCPUs (Intel Xeon).", "r²SCAN relaxation of the crystal with its guest, in VASP, 2 runs (33 atoms): 2,032 to 2,682 s each on 32 vCPUs (AMD EPYC).", "r²SCAN relaxation of the crystal with its guest, from a shake, in VASP (33 atoms): 6,353 s on 32 vCPUs (AMD EPYC)."]}